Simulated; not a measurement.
{"material": "LuOs2Si2", "structure_type": "space group I4/mmm", "space_group": "I4/mmm (139)", "method": "Plane-wave PAW DFT, on a perfect, fully ordered crystal. r²SCAN, PBEsol and RPBE each relaxed it at 0 K within its space group, and searched its primitive cell for a lower electronic or magnetic state. Each keeps its own lattice. The main method is r²SCAN, whose lattice and moments any further method takes, with no such search. Spin–orbit coupling is left out unless it's named. The values are thermal means at 295 K over the interpolated bands' Fermi surface, of both spins. ρλ is the resistivity times the mean free path if every state has the same path, and at equal specularity and reflection a lower one usually means that walls and grain boundaries cost less. Its mean is that of the mean conductivity. The ballistic conductance is per area of the named plane. Sheets are counted in the double-zone scheme where the space group sticks bands together. These values have no lab check of their own.", "conventional_cell_by_method": {"r²SCAN": {"a_A": 4.1442, "c_A": 9.4792}, "PBEsol": {"a_A": 4.1045, "c_A": 9.533}, "RPBE": {"a_A": 4.1756, "c_A": 9.6386}}, "primitive_cell_in_r²SCAN": {"vectors_A": [[-2.0721, 2.0721, 4.7396], [2.0721, -2.0721, 4.7396], [2.0721, 2.0721, -4.7396]], "fractional_sites": [["Lu", 0.0, 0.0, 0.0], ["Os", 0.75, 0.25, 0.5], ["Os", 0.25, 0.75, 0.5], ["Si", 0.3723, 0.3723, 0.0], ["Si", 0.6277, 0.6277, 0.0]]}, "by_method": {"r²SCAN": {"rho_lambda_1e-16_ohm_m2": {"along a": 13.4, "along c": 9.64, "mean": 11.8}, "ballistic_conductance_1e15_S_m2": {"(001)": 0.689, "(100)": 0.596, "(110)": 0.565, "(101)": 0.621, "(111)": 0.574, "mean over all planes": 0.633}, "area_of_both_spins_per_A2": 25.8, "mean_speed_1e5_m_s": 5.46, "states_per_eV_and_atom": 0.516}, "PBEsol": {"rho_lambda_1e-16_ohm_m2": {"along a": 12.5, "along c": 9.11, "mean": 11.1}, "ballistic_conductance_1e15_S_m2": {"(001)": 0.723, "(100)": 0.628, "(110)": 0.608, "(101)": 0.657, "(111)": 0.619, "mean over all planes": 0.673}, "area_of_both_spins_per_A2": 27.4, "mean_speed_1e5_m_s": 5.53, "states_per_eV_and_atom": 0.522}, "RPBE": {"rho_lambda_1e-16_ohm_m2": {"along a": 13.3, "along c": 9.69, "mean": 11.9}, "ballistic_conductance_1e15_S_m2": {"(001)": 0.681, "(100)": 0.594, "(110)": 0.57, "(101)": 0.619, "(111)": 0.579, "mean over all planes": 0.633}, "area_of_both_spins_per_A2": 25.8, "mean_speed_1e5_m_s": 5.11, "states_per_eV_and_atom": 0.564}, "r²SCAN with spin–orbit coupling": {"rho_lambda_1e-16_ohm_m2": {"along a": 14.1, "along c": 10.3, "mean": 12.6}, "ballistic_conductance_1e15_S_m2": {"(001)": 0.654, "(100)": 0.568, "(110)": 0.54, "(101)": 0.586, "(111)": 0.541, "mean over all planes": 0.597}, "area_of_both_spins_per_A2": 24.3, "mean_speed_1e5_m_s": 5.05, "states_per_eV_and_atom": 0.537}, "LAK": {"rho_lambda_1e-16_ohm_m2": {"along a": 13.2, "along c": 9.73, "mean": 11.8}, "ballistic_conductance_1e15_S_m2": {"(001)": 0.684, "(100)": 0.6, "(110)": 0.567, "(101)": 0.625, "(111)": 0.577, "mean over all planes": 0.634}, "area_of_both_spins_per_A2": 25.9, "mean_speed_1e5_m_s": 5.33, "states_per_eV_and_atom": 0.534}, "TASK": {"rho_lambda_1e-16_ohm_m2": {"along a": 13.2, "along c": 9.96, "mean": 11.9}, "ballistic_conductance_1e15_S_m2": {"(001)": 0.674, "(100)": 0.601, "(110)": 0.57, "(101)": 0.622, "(111)": 0.577, "mean over all planes": 0.63}, "area_of_both_spins_per_A2": 25.7, "mean_speed_1e5_m_s": 5.68, "states_per_eV_and_atom": 0.498}, "HSE06": {"rho_lambda_1e-16_ohm_m2": {"along a": 15.1, "along c": 9.9, "mean": 12.9}, "ballistic_conductance_1e15_S_m2": {"(001)": 0.668, "(100)": 0.541, "(110)": 0.502, "(101)": 0.57, "(111)": 0.514, "mean over all planes": 0.583}, "area_of_both_spins_per_A2": 23.8, "mean_speed_1e5_m_s": 5.91, "states_per_eV_and_atom": 0.466}}, "mean_rho_lambda": {"range_across_methods_as_percent_of_their_mean": 14.0, "over_copper's_in_the_same_functional": {"r²SCAN": 1.8, "PBEsol": 1.71, "RPBE": 1.71, "r²SCAN with spin–orbit coupling": 1.91, "LAK": 1.79, "TASK": 1.81, "HSE06": 1.95}}, "sheets_in_r²SCAN_at_0_K_with_at_least_1_percent_of_the_area": [{"copies": 1, "form": "closed, around holes", "percent_of_the_area": 60.0, "mean_speed_1e5_m_s": 5.32}, {"copies": 1, "form": "open", "percent_of_the_area": 21.0, "mean_speed_1e5_m_s": 6.38}, {"copies": 1, "form": "closed, around holes", "percent_of_the_area": 11.0, "mean_speed_1e5_m_s": 4.6}, {"copies": 1, "form": "closed, around holes", "percent_of_the_area": 5.8, "mean_speed_1e5_m_s": 4.21}, {"copies": 1, "form": "closed, around holes", "percent_of_the_area": 2.1, "mean_speed_1e5_m_s": 8.32}], "percent_of_the_projected_states_within_0.1_eV_of_the_Fermi_level_in_r²SCAN": {"Lu s": 1, "Lu p": 1, "Lu d": 22, "Os s": 3, "Os p": 3, "Os d": 54, "Si s": 2, "Si p": 11, "Si d": 1}, "run_times": ["r²SCAN relaxation of the crystal, with a search for lower electronic states, in the DFT code (5 atoms): 460 s on 32 vCPUs (Intel Xeon).", "PBEsol relaxation of the crystal, with a search for lower electronic states, in the DFT code (5 atoms): 132 s on 32 vCPUs (AMD EPYC).", "RPBE relaxation of the crystal, with a search for lower electronic states, in the DFT code (5 atoms): 297 s on 32 vCPUs (AMD EPYC 9755).", "r²SCAN Fermi surface, in the DFT code (5 atoms): 59 s on 16 vCPUs (AMD EPYC 9755).", "PBEsol Fermi surface, in the DFT code (5 atoms): 28 s on 16 vCPUs (Intel Xeon 6975P-C).", "RPBE Fermi surface, in the DFT code (5 atoms): 20 s on 16 vCPUs (Intel Xeon 6975P-C).", "r²SCAN with spin–orbit coupling Fermi surface, in the DFT code (5 atoms): 231 s on 16 vCPUs (Intel Xeon).", "LAK Fermi surface, in the DFT code (5 atoms): 49 s on 16 vCPUs (Intel Xeon Platinum 8259CL).", "TASK Fermi surface, in the DFT code (5 atoms): 15 s on 16 vCPUs (AMD EPYC 9R45).", "HSE06 Fermi surface, in the DFT code (5 atoms): 108 s on 16 vCPUs (Intel Xeon)."]}